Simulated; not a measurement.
{"material": "Fd-3m Si(100) on P4/nmm LaCuOS(102)", "family": "junctions of semiconductors and insulators", "design": {"substrate": "LaCuOS", "film": "Si", "fit": 1}, "method": "One abrupt interface between two stoichiometric slabs in vacuum, at 0 K, with the film strained to the substrate. Indices are on the axes of each space group's standard setting. Each crystal was relaxed beforehand in r²SCAN+rVV10 in VASP. The learned potential PET-MAD ranked its faces and endings, and with D3 chose the arrangement, and but for magnetic metals and some other magnets set the film's thinning and inner displacements and each slab's far face, which DFT holds as they are. r²SCAN+rVV10 in our DFT code (PAW, 480 eV, dipole correction) relaxed up to 6 Å on each side of the interface, and the same atoms of each slab alone, for up to three pairs of endings. The values are those of the pair with the highest work of separation less the cost of its two cuts, which is the potential's less what the bare slabs gain in DFT. Band edges are those of the unstrained bulk crystals in HSE06, plus any spin–orbit shift from r²SCAN in VASP, lined up by the atoms' potentials in each slab's middle, and followed to the interface along any field there.", "check_against_measurements": {"summary": "The valence offsets were compared with published measurements on 103 pairs, whatever face was measured, and the conduction offsets on 40, many of them derived from measured gaps. They were 0.91 and 0.93 eV off (root mean square). Half of the valence offsets were within 0.38 eV, but 19 missed by over 1 eV, and the worst by 3.9 eV. Sorted afterwards, those with a face that is said to be made neutral by a partly filled plane, or with a warning of a field, did no better than predicting no change, and those with a gap of over 6 eV were about 1.2 eV off. The work and the dipole are unchecked. About a fifth of the library was added after this comparison: most of its magnets, ordered alloys and semimetals, every crystal of over 24 atoms, and those with Pr, Nd or a noble gas.", "properties": {"valence offset": {"bar": "missed, with a mean error in a change of 0.92 eV, against a bar of 0.35 and 1.76 for predicting no change", "least_change_taken_as_resolved": "0.95 eV"}, "conduction offset": {"bar": "missed, with a mean error in a change of 0.70 eV, against a bar of 0.35 and 1.42 for predicting no change", "least_change_taken_as_resolved": "0.95 eV"}}}, "known_limit": "Our DFT code often warns that a k-mesh, which is shifted off Γ, lacks the crystal's symmetry. For 107 bulk crystals with that warning, the HSE06 gaps were within 0.1 eV of VASP's. Its effect on the slabs is untested.", "warnings": ["Nothing tests how far the two crystals would react in time, or whether this interface could be grown. Other faces, endings or oxygen contents can give very different values."], "caution": "Some of these results are doubtful; see the notes after them.", "substrate": {"formula": "LaCuOS", "space_group": "P4/nmm", "lattice_lengths_A": [3.965, 3.965, 8.464], "face": "(102)", "cells_in_the_ending": 1, "outer_planes_before_relaxing": "CuO, LaS at 0.6 Å, LaS at 0.9 Å, CuO at 1.4 Å", "on_the_relaxed_bare_face": "each element's outermost atom lies at a depth of 0.0 Å for O, 0.6 Å for Cu, 0.6 Å for S and 0.7 Å for La", "hse06_gap_eV": 2.86, "r2scan_rvv10_gap_without_spin_orbit_coupling_eV": 1.91, "spin_orbit_coupling_included": true, "bare_ionisation_energy_eV": 4.62, "bare_electron_affinity_eV": 1.76}, "film": {"formula": "Si", "space_group": "Fd-3m", "lattice_lengths_A": [5.431, 5.431, 5.431], "face": "(100)", "cells_in_the_ending": 1, "outer_planes_before_relaxing": "Si, Si at 1.4 Å, Si at 2.7 Å", "note": "The lattice lengths are the unstrained crystal's, and the bare levels the strained film's.", "hse06_gap_eV": 1.12, "r2scan_rvv10_gap_without_spin_orbit_coupling_eV": 0.72, "spin_orbit_coupling_included": false, "bare_ionisation_energy_eV": 5.7, "bare_electron_affinity_eV": 4.59}, "fit": "3 cells of Si(100) on 1 of LaCuOS(102), with [011] along [010], in 46.0 Å² and 113 atoms; the film is strained by +3.2% and +0.7% in the plane and −1.7% along its normal", "values": {"valence_offset_eV": 1.05, "conduction_offset_eV": -0.69, "work_of_separation_J_per_m2": 1.72, "shortest_distance_across_A": 1.74, "interface_dipole_eV": 2.13, "alignment": "straddling (type I), with the lower conduction edge in Si and the higher valence edge in Si"}, "standard_errors": {}, "definitions": {"valence_offset_eV": "The film's valence edge less the substrate's.", "conduction_offset_eV": "The film's conduction edge less the substrate's.", "work_of_separation_J_per_m2": "The energy to part the interface into two relaxed slabs, with the film still strained.", "shortest_distance_across_A": "The shortest distance between an atom of the substrate and one of the film.", "interface_dipole_eV": "How far joining raises the film's levels against the substrate's, from where a common vacuum level puts them."}, "search": ["the learned potential PET-MAD, with D3's dispersion, relaxed 32 placings, and has a work of separation of 1.67 J/m² for this one", "LaCuOS ends, before relaxing and in one cell of its face, in CuO, LaS at 0.6 Å, LaS at 0.9 Å, CuO at 1.4 Å", "Si ends, before relaxing and in one cell of its face, in Si, Si at 1.4 Å, Si at 2.7 Å", "the far face of Si, away from the interface, is capped with hydrogen, which the count of atoms includes"], "other_endings": [], "bonding": "shortest distance across 1.74 Å (Si–O, the film's atom first); contacts within 1.17 times their covalent radii and 0.7 Å of both atoms' shortest: Si–O 2.2 per nm² at 1.74 Å, Si–S 2.2 per nm² at 2.21 Å, Si–Cu 4.3 per nm² at 2.33–2.34 Å", "structure": {"cell_A": [[3.965, 0.0, 0.0], [0.0, 11.598, 0.0], [0.0, 0.0, 57.6]], "symbols": "Cu O S La La S Cu O Cu O S La La S Cu O Cu O S La La S Cu O Cu O S La La S Cu O Cu O S La La S Cu O Cu O S La La S Cu O Cu O S La La S Cu O Si Si Si Si Si Si Si Si Si Si Si Si Si Si Si Si Si H H Si Si Si Si Si Si Si Si Si Si Si Si Si Si Si Si Si H H Si Si Si Si Si Si Si Si Si Si Si Si Si Si Si Si Si H H", "substrate_atoms": 56, "positions_from_the_learned_potential_A": [[0.0, 7.12, 7.73], [3.96, 1.16, 7.15], [0.0, 9.42, 7.75], [3.96, 3.4, 7.83], [1.98, 0.24, 7.93], [1.99, 5.98, 8.01], [1.98, 8.5, 8.73], [1.98, 2.49, 8.62], [0.0, 9.7, 10.1], [3.96, 3.83, 10.08], [0.01, 0.43, 10.6], [3.96, 6.14, 10.67], [1.98, 2.91, 10.97], [1.99, 8.67, 11.07], [1.98, 11.01, 11.5], [1.98, 5.19, 11.52], [0.0, 0.76, 12.97], [0.0, 6.56, 12.97], [0.0, 3.1, 13.49], [0.0, 8.83, 13.55], [1.98, 5.63, 13.83], [1.98, 11.37, 13.89], [1.98, 2.11, 14.41], [1.98, 7.91, 14.41], [0.0, 3.47, 15.86], [0.0, 9.27, 15.86], [0.0, 5.81, 16.38], [0.0, 11.54, 16.44], [1.98, 8.34, 16.72], [1.98, 2.48, 16.78], [1.98, 4.82, 17.31], [1.98, 10.62, 17.31], [0.0, 6.18, 18.75], [0.0, 0.38, 18.75], [0.0, 8.52, 19.28], [0.0, 2.66, 19.33], [1.98, 11.05, 19.62], [1.98, 5.19, 19.67], [1.98, 7.53, 20.2], [1.98, 1.73, 20.2], [3.95, 8.8, 21.61], [0.0, 3.14, 21.6], [3.94, 11.15, 22.19], [0.0, 5.38, 22.2], [1.98, 2.16, 22.5], [1.97, 7.89, 22.69], [1.95, 10.21, 22.94], [1.98, 4.5, 23.05], [0.02, 11.54, 24.67], [0.01, 5.85, 24.62], [3.96, 2.24, 24.72], [3.96, 8.1, 25.25], [1.98, 4.77, 25.32], [2.0, 10.53, 25.55], [3.88, 2.67, 26.85], [2.03, 7.12, 26.21], [1.9, 11.13, 49.08], [3.88, 10.81, 47.82], [3.88, 1.14, 46.47], [1.9, 1.17, 45.15], [1.9, 10.83, 43.8], [3.88, 10.83, 42.48], [3.88, 1.17, 41.13], [1.9, 1.17, 39.81], [1.9, 10.83, 38.46], [3.88, 10.83, 37.14], [3.88, 1.17, 35.79], [1.9, 1.17, 34.47], [1.9, 10.83, 33.12], [3.88, 10.82, 31.81], [3.88, 1.12, 30.43], [1.9, 1.08, 29.08], [1.36, 10.78, 27.72], [1.9, 10.56, 50.45], [1.89, 1.0, 49.29], [1.9, 7.26, 49.08], [3.88, 6.94, 47.82], [3.88, 8.88, 46.47], [1.9, 8.9, 45.15], [1.9, 6.96, 43.8], [3.88, 6.96, 42.48], [3.88, 8.9, 41.13], [1.9, 8.9, 39.81], [1.9, 6.96, 38.46], [3.88, 6.96, 37.14], [3.88, 8.9, 35.79], [1.9, 8.9, 34.47], [1.9, 6.96, 33.12], [3.88, 6.99, 31.81], [3.91, 8.92, 30.44], [1.93, 8.94, 29.08], [1.41, 7.04, 27.83], [1.9, 6.7, 50.45], [1.89, 8.73, 49.29], [1.9, 3.39, 49.08], [3.88, 3.08, 47.82], [3.88, 5.01, 46.47], [1.9, 5.03, 45.15], [1.9, 3.1, 43.8], [3.88, 3.1, 42.48], [3.88, 5.03, 41.13], [1.9, 5.03, 39.81], [1.9, 3.1, 38.46], [3.88, 3.1, 37.14], [3.88, 5.03, 35.79], [1.9, 5.03, 34.47], [1.9, 3.1, 33.12], [3.88, 3.09, 31.77], [3.88, 5.08, 30.46], [1.89, 5.1, 29.14], [1.9, 3.1, 27.96], [1.9, 2.83, 50.45], [1.89, 4.86, 49.29]], "relaxed_positions_A": [[0.0, 7.12, 7.73], [3.96, 1.16, 7.15], [0.0, 9.42, 7.75], [3.96, 3.4, 7.83], [1.98, 0.24, 7.93], [1.99, 5.98, 8.01], [1.98, 8.5, 8.73], [1.98, 2.49, 8.62], [0.0, 9.7, 10.1], [3.96, 3.83, 10.08], [0.01, 0.43, 10.6], [3.96, 6.14, 10.67], [1.98, 2.91, 10.97], [1.99, 8.67, 11.07], [1.98, 11.01, 11.5], [1.98, 5.19, 11.52], [0.0, 0.76, 12.97], [0.0, 6.56, 12.97], [0.0, 3.1, 13.49], [0.0, 8.83, 13.55], [1.98, 5.63, 13.83], [1.98, 11.37, 13.89], [1.98, 2.11, 14.41], [1.98, 7.91, 14.41], [0.0, 3.47, 15.86], [0.0, 9.27, 15.86], [0.0, 5.81, 16.38], [0.0, 11.54, 16.44], [1.98, 8.34, 16.72], [1.98, 2.48, 16.78], [1.98, 4.82, 17.31], [1.98, 10.62, 17.31], [0.0, 6.18, 18.75], [0.0, 0.38, 18.75], [0.0, 8.52, 19.28], [0.0, 2.66, 19.33], [1.98, 11.05, 19.62], [1.98, 5.19, 19.67], [1.98, 7.53, 20.2], [1.98, 1.73, 20.2], [3.96, 8.81, 21.62], [0.0, 3.16, 21.59], [3.95, 11.17, 22.25], [0.01, 5.4, 22.24], [1.98, 2.18, 22.51], [1.98, 7.88, 22.68], [1.96, 10.19, 22.84], [1.99, 4.51, 23.08], [-0.02, 11.54, 24.65], [0.01, 5.87, 24.63], [3.96, 2.26, 24.73], [3.94, 8.09, 25.33], [2.0, 4.8, 25.37], [1.95, 10.6, 25.66], [3.89, 2.64, 26.87], [2.04, 7.14, 26.27], [1.87, 11.11, 49.16], [3.86, 10.8, 47.91], [3.86, 1.13, 46.56], [1.88, 1.16, 45.24], [1.87, 10.82, 43.89], [3.86, 10.82, 42.57], [3.86, 1.16, 41.22], [1.87, 1.16, 39.9], [1.87, 10.82, 38.55], [3.86, 10.82, 37.23], [3.86, 1.16, 35.87], [1.87, 1.16, 34.56], [1.87, 10.82, 33.2], [3.85, 10.79, 31.89], [3.86, 1.11, 30.54], [1.88, 1.12, 29.2], [1.89, 10.76, 27.86], [1.88, 10.55, 50.54], [1.87, 0.99, 49.38], [1.87, 7.25, 49.16], [3.86, 6.93, 47.91], [3.86, 8.87, 46.56], [1.88, 8.89, 45.24], [1.87, 6.95, 43.89], [3.86, 6.95, 42.57], [3.86, 8.89, 41.22], [1.87, 8.89, 39.9], [1.87, 6.95, 38.55], [3.86, 6.95, 37.23], [3.86, 8.89, 35.87], [1.87, 8.89, 34.56], [1.87, 6.95, 33.2], [3.86, 6.97, 31.89], [3.87, 8.89, 30.5], [1.89, 8.81, 29.15], [1.25, 6.99, 27.81], [1.88, 6.69, 50.54], [1.87, 8.72, 49.38], [1.87, 3.38, 49.16], [3.86, 3.06, 47.91], [3.86, 5.0, 46.56], [1.88, 5.02, 45.24], [1.87, 3.09, 43.89], [3.86, 3.09, 42.57], [3.86, 5.02, 41.22], [1.87, 5.02, 39.9], [1.87, 3.09, 38.55], [3.86, 3.09, 37.23], [3.86, 5.02, 35.87], [1.87, 5.02, 34.56], [1.87, 3.09, 33.2], [3.85, 3.1, 31.86], [3.85, 5.06, 30.51], [1.86, 5.12, 29.19], [1.91, 3.11, 28.02], [1.88, 2.82, 50.54], [1.87, 4.85, 49.38]], "largest_force_eV_per_A": 0.063}, "notes_on_the_results": {"warnings": ["Alone, the slab of Si has states deep in its gap, as a face that isn't fully reconstructed does. Its bare levels, the dipole and the work may therefore be far from a real surface's, and so may the line-up where the crystals hardly bond.", "The joined cell has next to no gap in r²SCAN, so the offsets depend on how the states there are filled.", "The joined cell has rearranged, moving an atom of Cu in LaCuOS by 2.5 Å, and another search could end elsewhere.", "The crystals have begun to react or mix, and the values include that. These atoms have lost at least half of their shortest bonds to their own crystal, and are bonded to the other: 1 Cu of LaCuOS (from S to Si)."]}, "run_times": ["structure search with the learned potential PET-MAD and D3 (113 atoms): 221 s on 16 vCPUs (AMD EPYC).", "r²SCAN+rVV10 potentials and edges of a bulk crystal in our DFT code, 2 runs (2 to 8 atoms): 4 to 5 s each on 16 vCPUs (AMD EPYC, Intel Xeon).", "HSE06 band edges of a bulk crystal in our DFT code, 2 runs (2 to 8 atoms): 6 to 9 s each on 16 vCPUs (AMD EPYC, Intel Xeon).", "r²SCAN+rVV10 relaxation of a slab in our DFT code, 3 runs (56 to 113 atoms): 62 to 262 s each on 16 vCPUs (Intel Xeon).", "r²SCAN+rVV10 single point of a slab in our DFT code, 3 runs (56 to 113 atoms): 13 to 85 s each on 16 vCPUs (AMD EPYC, Intel Xeon)."]}